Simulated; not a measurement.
{"formula": "Sr2Ca3P4", "space_group": "P2_1/c", "property": "elastic stiffness", "method": {"name": "r²SCAN, from the stresses under strains of about 1% with the atoms relaxed, at 0 K", "program": "dft", "known_error": "In our tests of r²SCAN on semiconductors and insulators without moments, the bulk modulus was typically 6% from the measured one (167 crystals), and the shear modulus 4%, mostly too high (57)."}, "notes": ["The constants are the independent ones, in Voigt's notation, with x along a and y in the plane of a and b.", "The first three moduli are a polycrystal's, as Hill's means of Reuss's and Voigt's bounds, and they give the sound speeds and the Debye temperature. The hydrostatic bulk modulus is a single crystal's, in the limit of zero pressure. The minimum conductivity is Cahill's estimate of what vibrations alone would carry in the same solid fully disordered, at high temperature, and isn't the crystal's.", "An elastically stable crystal can still have unstable vibrations.", "The remaining notes are on the crystal's structure and ground state.", "The gap in r²SCAN is typically 20 to 30% too narrow, by our tests."], "values": {"bulk_modulus_GPa": 51.5, "shear_modulus_GPa": 34.4, "young_modulus_GPa": 84.5, "poisson_ratio": 0.23, "elastically_stable": true, "elastic_constants_GPa": {"C11": 86.1, "C12": 22.6, "C13": 32.4, "C22": 101, "C23": 32.7, "C33": 106, "C44": 37.8, "C55": 35.7, "C66": 33.9, "C15": 7.1, "C25": 1.7, "C35": 0.9, "C46": 9.5}, "density_g_per_cm3": 3.1, "hydrostatic_bulk_modulus_GPa": 50.9, "bulk_modulus_bounds_GPa": [50.9, 52.1], "shear_modulus_bounds_GPa": [33.7, 35.2], "universal_anisotropy_index": 0.24, "bulk_over_shear_modulus": 1.49, "young_moduli_along_x_y_z_GPa": [73.2, 88.5, 87.9], "linear_compressibilities_along_x_y_z_per_TPa": [8.22, 6.53, 4.9], "longitudinal_sound_speed_km_per_s": 5.6, "transverse_sound_speed_km_per_s": 3.33, "mean_sound_speed_km_per_s": 3.69, "debye_temperature_K": 376, "minimum_lattice_thermal_conductivity_W_per_m_K": 0.8}, "structure": {"cell": {"a": 8.281, "b": 7.725, "c": 7.675, "beta": 113.98}, "sites": [["Sr", "4e", 0.3084, 0.1805, 0.4505], ["Ca", "2a", 0, 0, 0], ["Ca", "4e", 0.2844, 0.6518, 0.2859], ["P", "4e", 0.0054, 0.106, 0.6074], ["P", "4e", 0.3939, 0.5364, 0.6762]], "relaxed_in": "r²SCAN", "starting_structure": "a guess, made by putting other elements into another crystal's structure, and relaxing or resizing it with learned potentials"}, "ground_state": {"method": "r²SCAN", "program": "dft", "energy_above_hull_meV_per_atom": 0, "magnetic_order": "none"}, "run_times": {"this_property": ["r²SCAN relaxation in a fixed cell for the elastic constants, 9 runs (18 atoms, 48 k-points): from 12 s (4 steps) to 40 s (5 steps) on 16 vCPUs (Intel Xeon), summing to 4.0 min."]}}